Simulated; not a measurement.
{"series": "Competing phases: perovskite SrTiO₃ with n times 1 Sr vacancy and 1 O vacancy, in the lowest arrangement found, stress-free", "what_changes": "the share", "about": "These values are gathered from the members' own records, and the series may have further members that aren't given here. A pair of members is compared in the methods that have both. The methods disagree on it if two put it in opposite orders, each by more than any stated margin, and it's otherwise too close to tell if one is within that margin. Signs are counted likewise. A percentage is null where the mean size is within the margin. Agreement between methods doesn't show that they're right.", "quantities": [{"quantity": "its energy over the compounds into which it could split, in meV per formula unit", "methods_and_checks": ["DFT in VASP at 0 K, in small ordered cells, from structures that the learned potential PET-MAD proposed. Each functional has its own relaxations, but for HSE06, which is on the r²SCAN+rVV10 structures. For such cells it has no check against measurements. A doped cell is one arrangement in one shape of cell, either of which can decide the sign of a change."], "members": [{"member": "n = 1 in 8 formula units, Sr₇Ti₈O₂₃", "r²SCAN+rVV10": 336.4, "PBEsol": 270.7, "LDA": 304.2, "HSE06": 281.3}, {"member": "n = 1 in 4 formula units, Sr₃Ti₄O₁₁", "r²SCAN+rVV10": 583.7, "PBEsol": 456.5, "LDA": 535.0, "HSE06": 454.5}], "agreement": {"margin": 1.5, "all methods": {"on_each_member's_sign": {"agree": 2, "disagree": 0}, "on_each_pair's_order": {"agree": 1, "disagree": 0}}, "PBEsol against r²SCAN+rVV10": {"on_each_member's_sign": {"agree": 2, "disagree": 0}, "on_each_pair's_order": {"agree": 1, "disagree": 0}, "mean_difference": -96.5, "mean_absolute_difference_as_percent_of_the_mean_size": 21.0, "mean_absolute_difference_in_changes_between_members_as_percent_of_their_mean_size": 24.9}, "LDA against r²SCAN+rVV10": {"on_each_member's_sign": {"agree": 2, "disagree": 0}, "on_each_pair's_order": {"agree": 1, "disagree": 0}, "mean_difference": -40.5, "mean_absolute_difference_as_percent_of_the_mean_size": 8.8, "mean_absolute_difference_in_changes_between_members_as_percent_of_their_mean_size": 6.7}, "HSE06 against r²SCAN+rVV10": {"on_each_member's_sign": {"agree": 2, "disagree": 0}, "on_each_pair's_order": {"agree": 1, "disagree": 0}, "mean_difference": -92.2, "mean_absolute_difference_as_percent_of_the_mean_size": 20.0, "mean_absolute_difference_in_changes_between_members_as_percent_of_their_mean_size": 30.0}}}]}